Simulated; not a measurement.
{"material": "amorphous Al₄₉Y₄₂Si₉ oxide", "family": "silicate, aluminate and oxynitride glasses", "design": {"Al": 49, "Mg": 0, "Sr": 0, "La": 0, "Y": 42, "Sc": 0, "Ta": 0, "Ti": 0, "nitrogen": 0}, "nominal_atomic_percent": {"Al": 19.25, "Y": 16.5, "Si": 3.54, "O": 60.71}, "method": "One small cell of this glass, which a learned potential quenched from the melt. r²SCAN in the DFT code relaxed the atoms without spin, in a cell whose volume the potential had set, and HSE06 was run on the result. A gap lies between a cell's highest filled and lowest empty levels at Γ, so tail and defect states count. The formation energy is from the elements' crystals and O₂ and N₂ molecules, with no correction. The quench is many orders of magnitude faster than any real melt's, and the glass has no hydrogen or pores, so a deposited film may be denser or lighter. This composition may crystallise or unmix when it is really melted.", "check_against_measurements": "None of these values has been checked against measurements.", "atoms_in_the_cell": {"Al": 15, "O": 48, "Si": 3, "Y": 13}, "shows_crystalline_order": false, "formation_energy_ev_per_atom": -3.408, "r2scan_gap_ev": 4.144, "hse06_gap_ev": 5.165, "relaxation": {"converged": true, "steps": 7, "energy_change_ev": -0.075, "largest_force_left_ev_per_angstrom": 0.023}, "structure_from_the_learned_potential": {"cubic_cell_side_angstrom": 10.062, "positions_angstrom": {"Al": [[7.576, 5.829, 8.943], [9.46, 7.455, 0.796], [7.349, 2.556, 2.039], [4.757, 1.822, 1.787], [2.31, 3.013, 3.176], [0.784, 8.116, 3.215], [3.114, 2.104, 8.408], [3.089, 6.083, 2.878], [7.584, 0.905, 7.443], [5.172, 5.893, 5.62], [0.89, 4.746, 5.905], [7.741, 9.184, 2.619], [5.979, 2.884, 9.057], [3.297, 4.392, 0.406], [9.956, 1.265, 1.809]], "O": [[1.502, 4.56, 0.201], [9.01, 2.829, 1.225], [1.968, 4.785, 3.166], [1.913, 6.164, 6.269], [1.955, 3.435, 5.453], [0.693, 8.088, 4.935], [9.002, 6.002, 9.959], [8.812, 9.8, 6.717], [5.589, 4.213, 5.867], [4.178, 5.497, 1.607], [9.589, 4.746, 4.79], [1.448, 2.393, 8.155], [9.832, 6.895, 2.427], [5.978, 1.72, 7.747], [7.805, 2.029, 5.805], [3.138, 0.441, 8.936], [5.867, 2.124, 3.123], [4.314, 6.402, 4.132], [1.374, 8.299, 7.542], [0.524, 9.759, 2.657], [0.882, 7.958, 0.035], [6.577, 9.353, 8.08], [6.753, 6.349, 4.894], [0.667, 2.36, 3.051], [2.508, 7.784, 2.689], [8.153, 8.618, 0.962], [4.955, 6.859, 7.135], [7.453, 4.312, 2.582], [6.129, 8.322, 2.478], [8.28, 8.882, 4.207], [5.59, 9.785, 5.393], [6.104, 6.606, 9.626], [3.192, 1.704, 4.18], [6.166, 2.153, 0.638], [3.185, 8.576, 5.668], [3.617, 1.711, 6.685], [3.36, 2.909, 1.7], [7.191, 4.126, 8.705], [8.199, 0.899, 2.506], [4.308, 0.111, 1.672], [7.908, 6.449, 7.358], [4.211, 8.224, 9.288], [3.469, 5.733, 9.079], [1.18, 0.867, 5.888], [0.002, 4.68, 7.459], [8.743, 1.535, 8.58], [4.189, 3.242, 9.247], [0.738, 0.884, 0.309]], "Si": [[4.674, 6.739, 8.767], [1.802, 7.805, 6.056], [2.372, 1.897, 5.622]], "Y": [[4.339, 9.007, 3.757], [9.775, 4.59, 2.6], [6.085, 9.025, 0.16], [9.856, 3.267, 9.264], [7.398, 8.189, 6.123], [6.148, 6.015, 2.724], [7.902, 4.555, 6.156], [5.597, 2.087, 5.334], [1.236, 6.235, 8.692], [0.509, 0.302, 8.119], [2.344, 9.475, 0.708], [9.368, 0.645, 4.75], [4.405, 9.55, 7.317]]}}, "structure_relaxed_by_dft": {"cubic_cell_side_angstrom": 10.062, "positions_angstrom": {"Al": [[7.574, 5.818, 8.948], [9.453, 7.456, 0.776], [7.354, 2.562, 2.038], [4.755, 1.842, 1.816], [2.297, 3.023, 3.224], [0.779, 8.116, 3.207], [3.107, 2.096, 8.409], [3.092, 6.088, 2.881], [7.575, 0.925, 7.447], [5.159, 5.902, 5.642], [0.896, 4.723, 5.891], [7.761, 9.182, 2.621], [5.961, 2.892, 9.058], [3.282, 4.387, 0.429], [9.952, 1.282, 1.796]], "O": [[1.498, 4.553, 0.204], [9.003, 2.837, 1.224], [1.963, 4.802, 3.166], [1.941, 6.133, 6.264], [1.946, 3.395, 5.385], [0.703, 8.026, 4.921], [8.996, 5.989, 9.965], [8.798, 9.822, 6.702], [5.565, 4.225, 5.865], [4.187, 5.494, 1.621], [9.591, 4.725, 4.782], [1.442, 2.375, 8.127], [9.826, 6.9, 2.405], [5.975, 1.731, 7.753], [7.772, 2.056, 5.816], [3.148, 0.441, 8.953], [5.885, 2.126, 3.14], [4.322, 6.4, 4.136], [1.422, 8.285, 7.52], [0.558, 9.75, 2.606], [0.862, 7.971, 10.061], [6.577, 9.358, 8.096], [6.748, 6.358, 4.916], [0.654, 2.372, 3.052], [2.505, 7.784, 2.668], [8.156, 8.637, 0.948], [4.963, 6.881, 7.157], [7.452, 4.315, 2.6], [6.145, 8.34, 2.496], [8.303, 8.896, 4.209], [5.593, 9.779, 5.407], [6.112, 6.611, 9.627], [3.201, 1.66, 4.17], [6.155, 2.162, 0.644], [3.197, 8.549, 5.631], [3.609, 1.689, 6.683], [3.355, 2.925, 1.74], [7.187, 4.119, 8.707], [8.208, 0.899, 2.515], [4.313, 0.125, 1.677], [7.907, 6.442, 7.369], [4.221, 8.226, 9.306], [3.479, 5.731, 9.09], [1.185, 0.827, 5.879], [0.015, 4.669, 7.45], [8.753, 1.527, 8.576], [4.169, 3.239, 9.262], [0.75, 0.921, 0.297]], "Si": [[4.681, 6.745, 8.785], [1.822, 7.774, 6.036], [2.378, 1.856, 5.607]], "Y": [[4.347, 9.035, 3.753], [9.774, 4.589, 2.575], [6.069, 9.063, 0.162], [9.861, 3.264, 9.255], [7.417, 8.189, 6.139], [6.161, 6.018, 2.748], [7.897, 4.567, 6.148], [5.576, 2.099, 5.357], [1.242, 6.234, 8.672], [0.503, 0.297, 8.102], [2.308, 9.493, 0.73], [9.34, 0.692, 4.753], [4.384, 9.513, 7.323]]}}, "run_times": ["a learned potential's quench at 7 K/ps in LAMMPS, 4 melts to a run, 4 runs (400 to 402 atoms): 2,863 to 3,077 s each on 4 vCPUs (AMD EPYC).", "a learned potential's quench of 6 small cells in LAMMPS (79 atoms): 157 s on 4 vCPUs (Intel Xeon).", "r²SCAN relaxation, 6 runs (79 to 81 atoms): 23 to 53 s each on 16 vCPUs (AMD EPYC, Intel Xeon).", "r²SCAN single point, 6 runs (79 to 81 atoms): 6 to 10 s each on 16 vCPUs (AMD EPYC, Intel Xeon).", "HSE06 single point, 6 runs (79 to 81 atoms): 14 to 29 s each on 16 vCPUs (AMD EPYC, Intel Xeon)."]}